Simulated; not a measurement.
{"property": "how strain changes a point defect's energies", "host": "monoclinic HfO2", "formula": "HfO2", "defect": "La on a site of Hf paired with S on a site of O", "symbol": "La_Hf–S_O", "method": "Plane-wave PAW DFT, in a supercell of 144 sites with one k-point away from Γ, Gaussian smearing of 0.01 eV and no symmetry, at 0 K and without vibrations, dispersion or spin–orbit coupling. Each charge starts from its own lowest site, structure and spin, which a search of many sites, rebonded shapes and random moves had found in r²SCAN and HSE06, without strain and with an older build. HSE06 relaxed the atoms to 0.005 eV/Å without strain, and to 0.01 at each strain of the series. DD-r²SCAN and r²SCAN each moved the atoms again, without strain. Each method has its own lattice and elastic constants, and its cutoff's middle is 510 eV in HSE06, 570 eV in DD-r²SCAN and 570 eV in r²SCAN. DD-r²SCAN is a dielectric-dependent global hybrid on r²SCAN, whose 22.0% of exact exchange is the inverse of r²SCAN's optical permittivity. Each relaxed cell was searched for lower electronic states. A strained one starts from the unstrained structure and magnetic order, so another form may come lower under strain. Dipoles come from the stress less the perfect supercell's, averaged over the defect's own symmetry. Charged formation energies have Kumagai and Oba's correction, with r²SCAN's static permittivity and its slope in the strain. Their dipoles take the band edge's own slope, in place of the program's estimated offset.", "known_error": "Against measurements, and as a share of their mean size, HSE06 missed the volumes of 12 dopants in Si, Ge, GaAs and diamond by 20% on average, the pressure shifts of 16 levels in Si, Ge, GaAs and InP by 19%, and the traceless dipoles of 6 defects in Si and diamond by 26%, with every clear sign right. Most of those levels' shifts are largely the band's own. No other host was checked, and so no oxide or nitride.", "definitions": "Strain and stress are positive in tension. The conventional cell's a lies along x and its b in the plane of x and y, and tensors are listed as xx, yy, zz, yz, xz and xy. The elastic dipole is minus the formation energy's slope in the strain, with the atoms' chemical potentials fixed. The relaxation volume is that energy's slope in the pressure, where 1 Å³ is 6.24 meV/GPa. It's the crystal's change of volume at a fixed number of sites. An atom's listed neighbours are only its nearest, and may leave out bonds that are over about a tenth longer. A charged defect's values depend on where its electrons go, and have the Fermi level tied to the valence band's top unless they name the conduction band. Where a strain splits either edge, dipoles and slopes take its mean, while the series takes the highest valence state and the lowest conduction one. Under biaxial strain the crystal is a film on the named plane with a free face, and under uniaxial stress a bar along the named direction with free sides, both by linear elasticity. The values hold only for the printed form and its copies under the host's symmetry. Any form on an unlike site or along an unlike bond wasn't strained, though it can lie close in energy and have slopes of the other sign.", "notes": ["By the search it can also take the charge +3, +5 and +7, at which it wasn't strained."], "host_crystal": {"space_group": "P2_1/c", "a_b_c_Å": {"HSE06": [5.127, 5.174, 5.302], "DD-r²SCAN": [5.102, 5.164, 5.274], "r²SCAN": [5.113, 5.182, 5.295]}, "β_in_HSE06_degrees": 99.6, "volume_per_atom_Å3": {"HSE06": 11.56, "DD-r²SCAN": 11.42, "r²SCAN": 11.53}, "bulk_modulus_GPa": {"HSE06": 209, "DD-r²SCAN": 202, "r²SCAN": 195}, "elastic_constants_in_HSE06_GPa": {"C11": 358, "C12": 180, "C13": 107, "C15": 45, "C22": 421, "C23": 174, "C25": -9, "C33": 305, "C35": 2, "C44": 97, "C46": -11, "C55": 101, "C66": 141}, "band_gap_eV": {"HSE06": 5.72, "DD-r²SCAN": 6.59, "r²SCAN": 4.59}, "gap_under_pressure_meV_per_GPa": {"HSE06": 0.4, "DD-r²SCAN": 7.8, "r²SCAN": 5.4}, "dipole_to_add_per_unit_charge_for_the_conduction_band_in_HSE06_eV": [0.9, 1.7, -2.1, 0.0, -2.7, 0.0]}, "states": [{"charge": 1, "net_spin_μB": 0, "structure_in_HSE06": {"point_group_within_0.1_Å": "1", "in_words": "One La has 6 O at 2.23 to 2.43 Å, and lies on a site of Hf, which in the perfect crystal has 7 neighbours at a mean 2.15 Å. One S lies between the sites, with 1 O at 1.69 Å. A site of O, which in the perfect crystal has 3 neighbours at a mean 2.08 Å, is empty, with 1 La at 2.18 Å and 2 Hf at 2.33 to 2.41 Å from its middle. The host's other largest moves are Hf by 0.37 Å, O by 0.33 Å and Hf by 0.31 Å.", "nearest_atoms_Å": ["La -0.40 -0.36 -1.72", "S 0.11 -0.01 1.47", "O -0.04 1.17 2.67", "O 1.57 -1.32 -1.25", "O 0.74 1.45 -2.37", "O -1.22 -1.85 -3.21", "Hf -1.09 2.13 0.93", "O -1.65 -1.91 -0.38", "Hf 2.37 -0.80 0.55", "O -1.64 0.85 -3.41", "O -2.06 0.99 -0.58"]}, "Bader_charges_and_volumes_in_HSE06": "La +2.17 e and 17.0 Å³; S -0.11 e and 17.2 Å³; the perfect host's Hf +2.77 e and 9.8 Å³; the perfect host's O -1.39 e and 12.5 Å³", "elastic_dipole_eV": {"HSE06": [31.6, 35.4, 18.5, -3.9, 3.8, -1.2], "DD-r²SCAN": [32.4, 37.2, 17.5, -4.2, 4.6, -1.5], "r²SCAN": [31.7, 35.6, 17.2, -3.9, 4.3, -1.0]}, "relaxation_volume_Å3": {"HSE06": 19.3, "DD-r²SCAN": 18.8, "r²SCAN": 19.3}, "relaxation_volume_with_the_Fermi_level_at_the_conduction_band_Å3": {"HSE06": 19.4, "DD-r²SCAN": 20.0, "r²SCAN": 20.2}, "slopes_of_the_formation_energy": {"meV_per_%_of_biaxial_strain": {"(0 0 1)": {"HSE06": -488, "DD-r²SCAN": -515, "r²SCAN": -496}}, "meV_per_%_of_strain_under_uniaxial_stress": {"[1 0 0]": {"HSE06": -138, "DD-r²SCAN": -138, "r²SCAN": -140}}}}, {"charge": -1, "net_spin_μB": 0, "structure_in_HSE06": {"point_group_within_0.1_Å": "1", "in_words": "One La has 6 O at 2.24 to 2.48 Å and 1 S at 2.76 Å, and lies on a site of Hf, which in the perfect crystal has 7 neighbours at a mean 2.15 Å. One S has 2 Hf at 2.40 to 2.42 Å, 2 O at 2.63 to 2.71 Å, 1 La at 2.76 Å, 1 Hf at 2.84 Å and 2 O at 2.88 to 2.91 Å, and lies 0.94 Å from a site of O, which in the perfect crystal has 3 neighbours at a mean 2.08 Å. The host's other largest moves are O by 0.51 Å, O by 0.36 Å, O by 0.32 Å and Hf by 0.30 Å.", "nearest_atoms_Å": ["La -0.21 -0.15 -1.36", "S 0.22 0.17 1.34", "O 1.78 -1.14 -0.95", "O 0.95 1.65 -2.05", "O -1.04 -1.66 -2.88", "Hf -0.88 2.30 1.39", "Hf 2.47 -0.61 0.92", "O -1.51 -1.77 -0.09", "O -1.46 1.06 -3.07", "O -1.95 1.21 -0.24", "O 1.24 -2.25 1.50", "O -0.18 1.78 3.49", "Hf -1.09 -0.01 3.85", "O -1.82 -1.53 2.52"]}, "Bader_charges_and_volumes_in_HSE06": "La +2.13 e and 16.6 Å³; S -1.20 e and 20.5 Å³", "elastic_dipole_eV": {"HSE06": [30.2, 37.4, 12.0, 0.6, 5.7, -5.7], "DD-r²SCAN": [31.6, 38.3, 12.7, 0.5, 6.5, -5.8], "r²SCAN": [30.5, 37.2, 12.5, 0.5, 6.2, -5.6]}, "relaxation_volume_Å3": {"HSE06": 16.5, "DD-r²SCAN": 16.1, "r²SCAN": 16.6}, "relaxation_volume_with_the_Fermi_level_at_the_conduction_band_Å3": {"HSE06": 16.4, "DD-r²SCAN": 14.9, "r²SCAN": 15.7}, "slopes_of_the_formation_energy": {"meV_per_%_of_biaxial_strain": {"(0 0 1)": {"HSE06": -546, "DD-r²SCAN": -559, "r²SCAN": -538}}, "meV_per_%_of_strain_under_uniaxial_stress": {"[1 0 0]": {"HSE06": -116, "DD-r²SCAN": -119, "r²SCAN": -115}}}}], "levels": [{"transition": "(+1/-1)", "above_the_valence_band_eV": {"HSE06": 2.32, "DD-r²SCAN": 2.69, "r²SCAN": 1.51}, "growth_of_its_distance_from_the_valence_band_meV_per_GPa": {"HSE06": -9, "DD-r²SCAN": -8, "r²SCAN": -8}, "growth_of_its_distance_from_the_conduction_band_meV_per_GPa": {"HSE06": 9, "DD-r²SCAN": 16, "r²SCAN": 14}}], "agreement_of_the_methods": "Each of the defect's volumes and slopes has 3 methods. Of the 10 that aren't close to zero, they agree on every sign, and their range is a median 4% of the largest size. They agree on the order of the charges' volumes.", "series_in_HSE06": {"hydrostatic_pressure": {"volume_change_%": [-1.5, 0.0, 1.5], "pressure_GPa": [3.05, 0.0, -3.16], "band_gap_eV": [5.732, 5.718, 5.723], "charge_+1": {"change_in_formation_energy_meV": [361, 0, -390], "the_same_at_the_conduction_band_meV": [375, 0, -385], "mean_distance_from_La_to_its_6_nearest_O_Å": [2.322, 2.332, 2.343], "mean_distance_from_S_to_its_1_nearest_O_Å": [1.692, 1.691, 1.691]}, "charge_-1": {"change_in_formation_energy_meV": [317, 0, -330], "mean_distance_from_La_to_its_6_nearest_O_Å": [2.347, 2.358, 2.371], "mean_distance_from_S_to_its_2_nearest_Hf_Å": [2.406, 2.411, 2.416]}, "(+1/-1)_above_the_valence_band_eV": [2.298, 2.321, 2.351]}, "biaxial_strain_on_(0 0 1)": {"strain_%": [-2.0, -1.0, 0.0, 1.0, 2.0], "stress_GPa": [-8.91, -4.41, 0.0, 4.24, 8.28], "volume_change_per_unit_strain": 1.08, "band_gap_eV": [5.882, 5.782, 5.718, 5.67, 5.63], "rise_of_the_valence_top_beyond_its_mean_slope_meV": [-37, -8, 0, -7, -28], "charge_+1": {"change_in_formation_energy_meV": [966, 485, 0, -487, -975], "the_same_at_the_conduction_band_meV": [1130, 549, 0, -536, -1063], "mean_distance_from_La_to_its_6_nearest_O_Å": [2.311, 2.321, 2.332, 2.343, 2.355], "mean_distance_from_S_to_its_1_nearest_O_Å": [1.688, 1.69, 1.691, 1.691, 1.691]}, "charge_-1": {"change_in_formation_energy_meV": [1170, 563, 0, -532, -1040], "mean_distance_from_La_to_its_6_nearest_O_Å": [2.337, 2.347, 2.358, 2.37, 2.382], "mean_distance_from_S_to_its_2_nearest_Hf_Å": [2.382, 2.396, 2.411, 2.427, 2.444]}, "(+1/-1)_above_the_valence_band_eV": [2.423, 2.36, 2.321, 2.298, 2.288]}, "uniaxial_stress_along_[1 0 0]": {"strain_%": [-1.0, 0.0, 1.0], "stress_GPa": [-2.48, 0.0, 2.59], "volume_change_per_unit_strain": 0.49, "band_gap_eV": [5.737, 5.718, 5.7], "charge_+1": {"change_in_formation_energy_meV": [131, 0, -144], "the_same_at_the_conduction_band_meV": [150, 0, -163], "mean_distance_from_La_to_its_6_nearest_O_Å": [2.328, 2.332, 2.336], "mean_distance_from_S_to_its_1_nearest_O_Å": [1.69, 1.691, 1.693]}, "charge_-1": {"change_in_formation_energy_meV": [109, 0, -124], "mean_distance_from_La_to_its_6_nearest_O_Å": [2.355, 2.358, 2.362], "mean_distance_from_S_to_its_2_nearest_Hf_Å": [2.408, 2.411, 2.415]}, "(+1/-1)_above_the_valence_band_eV": [2.31, 2.321, 2.331]}}, "run_times": ["HSE06 relaxation and search for lower states of the perfect supercell, in the DFT code (144 atoms): 42 s on one H200.", "HSE06 relaxation and search for lower states, in the DFT code, 2 runs (144 atoms): 60 to 80 s each on one H100.", "HSE06 relaxations and searches for lower states under strain of the perfect supercell, in the DFT code, 2 runs (144 atoms): 76 to 92 s each on one H200.", "HSE06 relaxations and searches for lower states under strain of the perfect supercell, in the DFT code (144 atoms): 138 s on one H100.", "HSE06 relaxations and searches for lower states under strain, in the DFT code, 2 runs (144 atoms): 290 to 310 s each on one H100.", "DD-r²SCAN relaxation and search for lower states of the perfect supercell, in the DFT code (144 atoms): 56 s on one H200.", "DD-r²SCAN relaxation and search for lower states, in the DFT code, 2 runs (144 atoms): 65 to 77 s each on one H100.", "r²SCAN relaxation and search for lower states of the perfect supercell, in the DFT code (144 atoms): 178 s on 16 vCPUs (AMD EPYC).", "r²SCAN relaxation and search for lower states, in the DFT code, 2 runs (144 atoms): 224 to 262 s each on 16 vCPUs (Intel Xeon 6975P-C)."]}